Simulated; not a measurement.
{"material": "Fd-3m ZnAl₂S₄(110) on P2/c MgWO₄(110)", "family": "junctions of semiconductors and insulators", "design": {"substrate": "MgWO4", "film": "ZnAl2S4", "fit": 1}, "method": "One abrupt interface between two stoichiometric slabs in vacuum, at 0 K, with the film strained to the substrate. Indices are on the axes of each space group's standard setting. Each crystal was relaxed beforehand in r²SCAN+rVV10 in VASP. The learned potential PET-MAD ranked its faces and endings, and with D3 chose the arrangement, and but for magnetic metals and some other magnets set the film's thinning and inner displacements and each slab's far face, which DFT holds as they are. r²SCAN+rVV10 in our DFT code (PAW, 480 eV, dipole correction) relaxed up to 6 Å on each side of the interface, and the same atoms of each slab alone, for up to three pairs of endings. The values are those of the pair with the highest work of separation less the cost of its two cuts, which is the potential's less what the bare slabs gain in DFT. Band edges are those of the unstrained bulk crystals in HSE06, plus any spin–orbit shift from r²SCAN in VASP, lined up by the atoms' potentials in each slab's middle, and followed to the interface along any field there.", "check_against_measurements": {"summary": "The valence offsets were compared with published measurements on 103 pairs, whatever face was measured, and the conduction offsets on 40, many of them derived from measured gaps. They were 0.91 and 0.93 eV off (root mean square). Half of the valence offsets were within 0.38 eV, but 19 missed by over 1 eV, and the worst by 3.9 eV. Sorted afterwards, those with a face that is said to be made neutral by a partly filled plane, or with a warning of a field, did no better than predicting no change, and those with a gap of over 6 eV were about 1.2 eV off. The work and the dipole are unchecked. About a fifth of the library was added after this comparison: most of its magnets, ordered alloys and semimetals, every crystal of over 24 atoms, and those with Pr, Nd or a noble gas.", "properties": {"valence offset": {"bar": "missed, with a mean error in a change of 0.92 eV, against a bar of 0.35 and 1.76 for predicting no change", "least_change_taken_as_resolved": "0.95 eV"}, "conduction offset": {"bar": "missed, with a mean error in a change of 0.70 eV, against a bar of 0.35 and 1.42 for predicting no change", "least_change_taken_as_resolved": "0.95 eV"}}}, "known_limit": "Our DFT code often warns that a k-mesh, which is shifted off Γ, lacks the crystal's symmetry. For 107 bulk crystals with that warning, the HSE06 gaps were within 0.1 eV of VASP's. Its effect on the slabs is untested.", "warnings": ["Nothing tests how far the two crystals would react in time, or whether this interface could be grown. Other faces, endings or oxygen contents can give very different values."], "caution": "Some of these results are doubtful; see the notes after them.", "substrate": {"formula": "MgWO4", "space_group": "P2/c", "lattice_lengths_A": [4.658, 5.651, 4.908], "face": "(110)", "cells_in_the_ending": 1, "outer_planes_before_relaxing": "O, O at 1.1 Å, MgWO₂ at 1.8 Å, MgWO₂ at 2.8 Å (the cut goes through a plane of O₂, and leaves it partly filled, with O)", "on_the_relaxed_bare_face": "each element's outermost atom lies at a depth of 0.0 Å for O, 1.5 Å for W and 2.1 Å for Mg", "hse06_gap_eV": 4.81, "r2scan_rvv10_gap_without_spin_orbit_coupling_eV": 3.78, "spin_orbit_coupling_included": true, "bare_ionisation_energy_eV": 9.54, "bare_electron_affinity_eV": 4.72}, "film": {"formula": "ZnAl2S4", "space_group": "Fd-3m", "lattice_lengths_A": [9.982, 9.982, 9.982], "face": "(110)", "cells_in_the_ending": 1, "outer_planes_before_relaxing": "AlS₂, Zn₂Al₂S₄ at 1.9 Å (the cut goes through a plane of Al₂S₄, and leaves it partly filled, with AlS₂)", "on_the_relaxed_bare_face": "each element's outermost atom lies at a depth of 0.0 Å for S, 0.8 Å for Al and 1.8 Å for Zn", "note": "The lattice lengths are the unstrained crystal's, and the bare levels the strained film's.", "hse06_gap_eV": 3.41, "r2scan_rvv10_gap_without_spin_orbit_coupling_eV": 2.87, "spin_orbit_coupling_included": true, "bare_ionisation_energy_eV": 7.55, "bare_electron_affinity_eV": 4.13}, "fit": "1 cell of ZnAl₂S₄(110) on 2 of MgWO₄(110), with [1-10] along [1-10], in 71.9 Å² and 228 atoms; the film is strained by +3.8% and −1.7% in the plane and +0.1% along its normal", "values": {"valence_offset_eV": 2.67, "conduction_offset_eV": 1.27, "work_of_separation_J_per_m2": 1.06, "shortest_distance_across_A": 1.89, "interface_dipole_eV": 0.68, "alignment": "staggered (type II), with the lower conduction edge in MgWO₄ and the higher valence edge in ZnAl₂S₄"}, "standard_errors": {}, "definitions": {"valence_offset_eV": "The film's valence edge less the substrate's.", "conduction_offset_eV": "The film's conduction edge less the substrate's.", "work_of_separation_J_per_m2": "The energy to part the interface into two relaxed slabs, with the film still strained.", "shortest_distance_across_A": "The shortest distance between an atom of the substrate and one of the film.", "interface_dipole_eV": "How far joining raises the film's levels against the substrate's, from where a common vacuum level puts them."}, "search": ["the learned potential PET-MAD, with D3's dispersion, relaxed 32 placings of 2 pairs of endings, and has a work of separation of 1.09 J/m² for this one", "MgWO₄ ends, before relaxing and in one cell of its face, in O, O at 1.1 Å, MgWO₂ at 1.8 Å, MgWO₂ at 2.8 Å (the cut goes through a plane of O₂, and leaves it partly filled, with O)", "ZnAl₂S₄ ends, before relaxing and in one cell of its face, in AlS₂, Zn₂Al₂S₄ at 1.9 Å (the cut goes through a plane of Al₂S₄, and leaves it partly filled, with AlS₂)"], "other_endings": ["in the same DFT with MgWO₄ ending in MgWO₂, O₂ at 0.8 Å, O₂ at 2.0 Å, MgWO₂ at 2.7 Å, which ranks 0.30 J/m² behind: valence offset +1.41 eV, conduction offset +0.01 eV, dipole +0.57 eV and work of separation 0.67 J/m², with a bare ionisation energy of 8.39 eV for MgWO₄ and Al–O nearest across (its joined cell's furthest atom, of O, moved 0.90 Å; less sure, for the start of a reaction or of mixing)"], "bonding": "shortest distance across 1.89 Å (Al–O, the film's atom first); contacts within 1.17 times their covalent radii and 0.7 Å of both atoms' shortest: Al–O 1.4 per nm² at 1.89 Å, Zn–O 1.4 per nm² at 1.96 Å, S–Mg 2.8 per nm² at 2.35–2.40 Å", "structure": {"cell_A": [[-0.036, 7.323, 0.0], [-9.815, 0.0, 0.0], [0.0, 0.0, 57.6]], "symbols": "O O W Mg O O O O Mg W O O O O W Mg O O O O Mg W O O O O W Mg O O O O Mg W O O O O W Mg O O O O Mg W O O O O W Mg O O O O Mg W O O O O W Mg O O O O Mg W O O O O W Mg O O O O Mg W O O O O W Mg O O O O Mg W O O O O W Mg O O O O Mg W O O O O W Mg O O O O Mg W O O O O W Mg O O O O Mg W O O O O W Mg O O O O Mg W O O S Al S Zn Zn Al Al S S S S S S Al Al S S Zn Zn Al Al S S S S S S Al Al S S Zn Zn Al Al S S S S S S Al Al S S Zn Zn Al Al S S S S S S Al Al S S Zn Zn Al Al S S S S S S Al Al S S Zn Zn Al Al S S S S S Al S", "substrate_atoms": 144, "positions_from_the_learned_potential_A": [[-4.21, 4.56, 6.58], [-2.02, 3.34, 7.82], [-3.53, 4.32, 8.11], [-3.43, 0.68, 8.68], [-2.84, 6.04, 8.47], [-4.38, 2.42, 8.52], [-0.2, 4.63, 9.3], [-1.64, 1.08, 9.33], [-1.22, 6.3, 9.71], [-1.06, 2.81, 9.61], [-2.58, 3.69, 10.22], [-4.36, 7.3, 10.33], [-0.35, 2.62, 11.26], [-2.09, 6.27, 11.48], [-3.64, 7.26, 11.98], [-3.59, 3.54, 11.96], [-2.84, 1.54, 12.17], [-4.54, 5.35, 12.23], [-0.24, 0.25, 13.02], [-1.91, 4.04, 13.06], [-1.16, 2.05, 13.23], [-1.17, 5.66, 13.28], [-2.73, 6.64, 13.79], [-4.36, 2.99, 13.93], [-0.44, 5.57, 14.91], [-2.08, 1.92, 15.05], [-3.63, 2.89, 15.56], [-3.65, 6.5, 15.61], [-2.89, 4.51, 15.78], [-4.53, 0.99, 15.82], [-0.27, 3.21, 16.61], [-1.95, 7.0, 16.65], [-1.19, 5.02, 16.83], [-1.17, 1.3, 16.87], [-2.73, 2.28, 17.39], [-4.4, 5.95, 17.52], [-0.44, 1.21, 18.51], [-2.11, 4.88, 18.64], [-3.66, 5.86, 19.16], [-3.65, 2.14, 19.2], [-2.89, 0.15, 19.38], [-4.56, 3.95, 19.41], [-0.31, 6.17, 20.21], [-1.95, 2.64, 20.25], [-1.19, 0.66, 20.42], [-1.21, 4.26, 20.47], [-2.76, 5.24, 20.98], [-4.4, 1.59, 21.12], [-0.47, 4.17, 22.1], [-2.11, 0.52, 22.24], [-3.66, 1.5, 22.75], [-3.68, 5.1, 22.8], [-2.93, 3.12, 22.97], [-4.6, 6.91, 23.01], [-0.3, 1.81, 23.81], [-1.99, 5.61, 23.87], [-1.24, 3.61, 24.03], [-1.24, 7.22, 24.04], [-2.75, 0.88, 24.55], [-4.48, 4.53, 24.77], [-0.54, 7.18, 25.71], [-2.24, 3.46, 25.82], [-3.74, 4.38, 26.4], [-3.63, 0.86, 26.31], [-3.16, 6.1, 26.69], [-4.63, 2.52, 26.78], [-0.46, 4.73, 27.34], [-2.04, 1.28, 27.54], [-1.38, 6.53, 27.44], [-1.29, 2.92, 27.88], [-2.79, 3.89, 28.19], [-0.52, 2.91, 29.46], [-9.12, 4.56, 6.58], [-6.93, 3.34, 7.82], [-8.44, 4.32, 8.11], [-8.34, 0.68, 8.68], [-7.75, 6.04, 8.47], [-9.29, 2.42, 8.52], [-5.1, 4.63, 9.3], [-6.55, 1.08, 9.33], [-6.13, 6.3, 9.71], [-5.97, 2.81, 9.61], [-7.48, 3.69, 10.22], [-9.26, 7.3, 10.33], [-5.25, 2.62, 11.26], [-7.0, 6.27, 11.48], [-8.54, 7.26, 11.98], [-8.49, 3.54, 11.96], [-7.75, 1.54, 12.17], [-9.45, 5.35, 12.23], [-5.14, 0.25, 13.02], [-6.82, 4.04, 13.06], [-6.06, 2.05, 13.23], [-6.08, 5.66, 13.28], [-7.63, 6.64, 13.79], [-9.27, 2.99, 13.93], [-5.35, 5.57, 14.91], [-6.98, 1.92, 15.05], [-8.54, 2.89, 15.56], [-8.55, 6.5, 15.61], [-7.8, 4.51, 15.78], [-9.44, 0.99, 15.82], [-5.18, 3.21, 16.61], [-6.85, 7.0, 16.65], [-6.1, 5.02, 16.83], [-6.08, 1.3, 16.87], [-7.63, 2.28, 17.39], [-9.31, 5.95, 17.52], [-5.35, 1.21, 18.51], [-7.02, 4.88, 18.64], [-8.57, 5.86, 19.16], [-8.55, 2.14, 19.2], [-7.8, 0.15, 19.38], [-9.47, 3.95, 19.41], [-5.22, 6.17, 20.21], [-6.85, 2.64, 20.25], [-6.1, 0.66, 20.42], [-6.12, 4.26, 20.47], [-7.67, 5.24, 20.98], [-9.31, 1.59, 21.12], [-5.38, 4.17, 22.1], [-7.02, 0.52, 22.24], [-8.57, 1.5, 22.75], [-8.59, 5.1, 22.8], [-7.83, 3.12, 22.97], [-9.51, 6.91, 23.01], [-5.21, 1.81, 23.81], [-6.89, 5.62, 23.88], [-6.15, 3.61, 24.04], [-6.15, 7.23, 24.04], [-7.66, 0.88, 24.56], [-9.36, 4.54, 24.72], [-5.41, 7.2, 25.69], [-7.13, 3.46, 25.85], [-8.67, 4.38, 26.36], [-8.59, 0.82, 26.32], [-8.04, 6.08, 26.67], [-9.52, 2.54, 26.73], [-5.35, 4.69, 27.45], [-6.97, 1.24, 27.51], [-6.23, 6.49, 27.33], [-6.24, 2.89, 27.86], [-7.71, 3.88, 28.23], [-5.65, 2.58, 29.54], [-5.19, 3.29, 51.02], [-3.2, 3.29, 50.22], [-0.87, 3.29, 50.52], [-6.6, 3.3, 49.19], [-3.96, 6.94, 48.38], [-0.43, 4.85, 48.73], [-0.42, 1.73, 48.73], [-2.86, 1.55, 48.75], [-8.04, 1.37, 49.03], [-2.87, 5.03, 48.75], [-8.05, 5.22, 49.03], [-0.67, 3.29, 47.04], [-0.52, 6.95, 47.42], [-7.97, 6.96, 47.44], [-3.07, 3.29, 46.97], [-5.42, 3.29, 47.01], [-5.64, 6.95, 46.97], [-1.76, 6.95, 45.41], [-8.98, 3.28, 45.22], [-5.53, 1.47, 45.35], [-5.55, 5.1, 45.35], [-7.9, 5.31, 45.38], [-3.13, 5.0, 45.31], [-7.88, 1.26, 45.39], [-3.11, 1.58, 45.31], [-5.57, 6.95, 43.74], [-5.43, 3.29, 43.74], [-3.04, 3.29, 43.59], [-7.97, 6.95, 43.59], [-0.54, 6.95, 43.44], [-0.65, 3.29, 43.44], [-6.74, 3.29, 41.82], [-4.26, 6.95, 41.82], [-0.6, 5.12, 41.82], [-0.58, 1.46, 41.82], [-2.97, 1.62, 41.82], [-8.01, 1.3, 41.82], [-2.99, 4.96, 41.82], [-8.02, 5.27, 41.82], [-0.65, 3.29, 40.21], [-0.54, 6.95, 40.21], [-7.97, 6.95, 40.06], [-3.04, 3.29, 40.05], [-5.43, 3.29, 39.91], [-5.58, 6.95, 39.9], [-1.85, 6.95, 38.29], [-9.15, 3.29, 38.29], [-5.49, 1.46, 38.29], [-5.5, 5.12, 38.29], [-7.89, 5.28, 38.29], [-3.12, 4.96, 38.29], [-7.88, 1.3, 38.29], [-3.1, 1.61, 38.29], [-5.57, 6.95, 36.67], [-5.43, 3.29, 36.67], [-3.04, 3.29, 36.52], [-7.97, 6.95, 36.52], [-0.54, 6.95, 36.37], [-0.65, 3.29, 36.37], [-6.69, 3.29, 34.7], [-4.16, 6.94, 34.8], [-0.63, 5.12, 34.75], [-0.61, 1.46, 34.74], [-2.97, 1.64, 34.74], [-8.02, 1.33, 34.82], [-2.98, 4.93, 34.74], [-8.03, 5.25, 34.82], [-0.66, 3.28, 33.09], [-0.52, 6.94, 33.16], [-7.94, 6.95, 33.16], [-3.0, 3.27, 32.77], [-5.39, 3.29, 32.76], [-5.59, 7.07, 32.96], [-1.94, 6.96, 31.26], [-9.3, 3.18, 31.08], [-5.41, 1.53, 31.04], [-5.38, 5.3, 31.52], [-7.84, 5.08, 31.45], [-3.16, 4.99, 31.15], [-7.81, 1.38, 31.42], [-3.12, 1.58, 31.12], [-5.77, 6.82, 29.68], [-8.06, 6.86, 30.12], [-0.3, 7.05, 29.47]], "relaxed_positions_A": [[-4.21, 4.56, 6.58], [-2.02, 3.34, 7.82], [-3.53, 4.32, 8.11], [-3.43, 0.68, 8.68], [-2.84, 6.04, 8.47], [-4.38, 2.42, 8.52], [-0.2, 4.63, 9.3], [-1.64, 1.08, 9.33], [-1.22, 6.3, 9.71], [-1.06, 2.81, 9.61], [-2.58, 3.69, 10.22], [-4.36, 7.3, 10.33], [-0.35, 2.62, 11.26], [-2.09, 6.27, 11.48], [-3.64, 7.26, 11.98], [-3.59, 3.54, 11.96], [-2.84, 1.54, 12.17], [-4.54, 5.35, 12.23], [-0.24, 0.25, 13.02], [-1.91, 4.04, 13.06], [-1.16, 2.05, 13.23], [-1.17, 5.66, 13.28], [-2.73, 6.64, 13.79], [-4.36, 2.99, 13.93], [-0.44, 5.57, 14.91], [-2.08, 1.92, 15.05], [-3.63, 2.89, 15.56], [-3.65, 6.5, 15.61], [-2.89, 4.51, 15.78], [-4.53, 0.99, 15.82], [-0.27, 3.21, 16.61], [-1.95, 7.0, 16.65], [-1.19, 5.02, 16.83], [-1.17, 1.3, 16.87], [-2.73, 2.28, 17.39], [-4.4, 5.95, 17.52], [-0.44, 1.21, 18.51], [-2.11, 4.88, 18.64], [-3.66, 5.86, 19.16], [-3.65, 2.14, 19.2], [-2.89, 0.15, 19.38], [-4.56, 3.95, 19.41], [-0.31, 6.17, 20.21], [-1.95, 2.64, 20.25], [-1.19, 0.66, 20.42], [-1.21, 4.26, 20.47], [-2.76, 5.24, 20.98], [-4.4, 1.59, 21.12], [-0.47, 4.17, 22.1], [-2.11, 0.52, 22.24], [-3.66, 1.5, 22.75], [-3.68, 5.1, 22.8], [-2.93, 3.12, 22.97], [-4.6, 6.91, 23.01], [-0.3, 1.81, 23.81], [-1.99, 5.61, 23.86], [-1.25, 3.61, 24.06], [-1.24, 7.22, 24.05], [-2.75, 0.88, 24.55], [-4.47, 4.53, 24.77], [-0.54, 7.17, 25.71], [-2.24, 3.45, 25.83], [-3.74, 4.38, 26.41], [-3.62, 0.86, 26.33], [-3.16, 6.1, 26.68], [-4.63, 2.52, 26.78], [-0.46, 4.73, 27.35], [-2.04, 1.27, 27.56], [-1.39, 6.53, 27.48], [-1.29, 2.92, 27.89], [-2.79, 3.89, 28.19], [-0.51, 2.92, 29.46], [-9.12, 4.56, 6.58], [-6.93, 3.34, 7.82], [-8.44, 4.32, 8.11], [-8.34, 0.68, 8.68], [-7.75, 6.04, 8.47], [-9.29, 2.42, 8.52], [-5.1, 4.63, 9.3], [-6.55, 1.08, 9.33], [-6.13, 6.3, 9.71], [-5.97, 2.81, 9.61], [-7.48, 3.69, 10.22], [-9.26, 7.3, 10.33], [-5.25, 2.62, 11.26], [-7.0, 6.27, 11.48], [-8.54, 7.26, 11.98], [-8.49, 3.54, 11.96], [-7.75, 1.54, 12.17], [-9.45, 5.35, 12.23], [-5.14, 0.25, 13.02], [-6.82, 4.04, 13.06], [-6.06, 2.05, 13.23], [-6.08, 5.66, 13.28], [-7.63, 6.64, 13.79], [-9.27, 2.99, 13.93], [-5.35, 5.57, 14.91], [-6.98, 1.92, 15.05], [-8.54, 2.89, 15.56], [-8.55, 6.5, 15.61], [-7.8, 4.51, 15.78], [-9.44, 0.99, 15.82], [-5.18, 3.21, 16.61], [-6.85, 7.0, 16.65], [-6.1, 5.02, 16.83], [-6.08, 1.3, 16.87], [-7.63, 2.28, 17.39], [-9.31, 5.95, 17.52], [-5.35, 1.21, 18.51], [-7.02, 4.88, 18.64], [-8.57, 5.86, 19.16], [-8.55, 2.14, 19.2], [-7.8, 0.15, 19.38], [-9.47, 3.95, 19.41], [-5.22, 6.17, 20.21], [-6.85, 2.64, 20.25], [-6.1, 0.66, 20.42], [-6.12, 4.26, 20.47], [-7.67, 5.24, 20.98], [-9.31, 1.59, 21.12], [-5.38, 4.17, 22.1], [-7.02, 0.52, 22.24], [-8.57, 1.5, 22.75], [-8.59, 5.1, 22.8], [-7.83, 3.12, 22.97], [-9.51, 6.91, 23.01], [-5.21, 1.81, 23.81], [-6.89, 5.62, 23.87], [-6.15, 3.61, 24.07], [-6.15, 7.23, 24.05], [-7.67, 0.88, 24.56], [-9.36, 4.54, 24.72], [-5.41, 7.19, 25.7], [-7.13, 3.44, 25.85], [-8.67, 4.38, 26.37], [-8.59, 0.82, 26.34], [-8.03, 6.08, 26.66], [-9.53, 2.54, 26.73], [-5.35, 4.7, 27.45], [-6.96, 1.24, 27.51], [-6.24, 6.5, 27.37], [-6.24, 2.88, 27.87], [-7.72, 3.88, 28.22], [-5.64, 2.6, 29.53], [-5.17, 3.31, 51.05], [-3.18, 3.31, 50.25], [-0.84, 3.31, 50.55], [-6.58, 3.31, 49.22], [-3.93, 6.96, 48.41], [-0.41, 4.87, 48.76], [-0.4, 1.75, 48.76], [-2.83, 1.56, 48.78], [-8.01, 1.38, 49.06], [-2.84, 5.05, 48.78], [-8.02, 5.24, 49.06], [-0.64, 3.31, 47.07], [-0.5, 6.97, 47.45], [-7.95, 6.97, 47.46], [-3.05, 3.3, 47.0], [-5.4, 3.31, 47.03], [-5.62, 6.97, 47.0], [-1.73, 6.97, 45.44], [-8.95, 3.3, 45.25], [-5.51, 1.49, 45.38], [-5.53, 5.12, 45.38], [-7.88, 5.33, 45.41], [-3.11, 5.02, 45.34], [-7.86, 1.28, 45.41], [-3.09, 1.59, 45.34], [-5.55, 6.97, 43.77], [-5.41, 3.3, 43.77], [-3.02, 3.3, 43.62], [-7.94, 6.96, 43.62], [-0.52, 6.97, 43.47], [-0.63, 3.3, 43.47], [-6.72, 3.3, 41.85], [-4.24, 6.96, 41.85], [-0.57, 5.13, 41.85], [-0.55, 1.47, 41.85], [-2.94, 1.63, 41.85], [-7.98, 1.31, 41.85], [-2.96, 4.98, 41.85], [-8.0, 5.29, 41.85], [-0.62, 3.3, 40.23], [-0.52, 6.97, 40.23], [-7.94, 6.96, 40.08], [-3.02, 3.3, 40.08], [-5.41, 3.31, 39.93], [-5.55, 6.96, 39.93], [-1.83, 6.96, 38.32], [-9.13, 3.3, 38.32], [-5.46, 1.47, 38.32], [-5.48, 5.13, 38.32], [-7.87, 5.29, 38.32], [-3.09, 4.98, 38.32], [-7.85, 1.32, 38.32], [-3.07, 1.63, 38.32], [-5.55, 6.97, 36.7], [-5.41, 3.3, 36.7], [-3.02, 3.3, 36.55], [-7.94, 6.96, 36.55], [-0.52, 6.97, 36.4], [-0.63, 3.3, 36.4], [-6.67, 3.3, 34.75], [-4.15, 6.95, 34.84], [-0.6, 5.14, 34.78], [-0.59, 1.47, 34.78], [-2.95, 1.65, 34.76], [-8.0, 1.35, 34.84], [-2.96, 4.94, 34.75], [-8.0, 5.27, 34.83], [-0.64, 3.29, 33.11], [-0.49, 6.96, 33.17], [-7.93, 6.97, 33.18], [-2.98, 3.27, 32.81], [-5.36, 3.3, 32.78], [-5.57, 7.08, 32.97], [-1.92, 6.97, 31.3], [-9.29, 3.19, 31.1], [-5.39, 1.54, 31.08], [-5.35, 5.31, 31.55], [-7.81, 5.07, 31.45], [-3.13, 5.0, 31.16], [-7.79, 1.4, 31.41], [-3.1, 1.6, 31.11], [-5.72, 6.83, 29.69], [-8.02, 6.86, 30.14], [-0.26, 7.05, 29.48]], "largest_force_eV_per_A": 0.056}, "notes_on_the_results": {"warnings": ["MgWO₄'s bare levels, and so the dipole, are those of its partly filled plane, and may be far from a real surface's. So may the line-up, where the crystals hardly bond.", "ZnAl₂S₄'s bare levels, and so the dipole, are those of its partly filled plane, and may be far from a real surface's. So may the line-up, where the crystals hardly bond."]}, "run_times": ["structure search with the learned potential PET-MAD and D3 (228 atoms): 470 s on 16 vCPUs (Intel Xeon).", "r²SCAN+rVV10 potentials and edges of a bulk crystal in our DFT code, 2 runs (12 to 14 atoms): 5 to 11 s each on 16 vCPUs (AMD EPYC, Intel Xeon).", "HSE06 band edges of a bulk crystal in our DFT code, 2 runs (12 to 14 atoms): 12 to 13 s each on 16 vCPUs (AMD EPYC).", "r²SCAN+rVV10 relaxation of a slab in our DFT code, 5 runs (84 to 228 atoms): 58 to 790 s each on 16 vCPUs (Intel Xeon).", "r²SCAN+rVV10 single point of a slab in our DFT code, 5 runs (84 to 228 atoms): 45 to 345 s each on 16 vCPUs (Intel Xeon)."]}